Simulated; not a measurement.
{"reaction": "WOCl4 + (CH3)3CNH2 → WO((CH3)3CNH)Cl3 + HCl", "what": "Protolysis in the gas: the (CH3)3CNH of (CH3)3CNH2 takes the place of Cl on W, and that leaves with its H.", "about": "One reaction of two uncharged molecules in the gas. The first is a precursor for atomic layer or chemical vapour deposition, a fragment of one or the product of its earlier exchanges, and the other a co-reactant, etchant, by-product or radical that it may meet. Such reactions run where doses overlap, and are only analogues of those on a surface. The reaction was listed by rule, so the same pair may react faster in another way, and its molecules may never have been made. Each is taken as a monomer, though some, such as BH3 and many of Al's, dimerise. Formulas show which atoms are joined, and no multiple bonds.", "method": {"program": "PySCF 2.15.1, in Gaussian basis sets with density fitting. Elements beyond Kr have scalar-relativistic core potentials, and lighter ones no relativity.", "search": "The learned potential OrbMol-v2 searched each molecule's shapes, conformers and spins. It sought the path from random guesses with the bonds half made, and by drawing the free molecules together, and followed each saddle down on both sides. Isomers of one complex are taken to interconvert freely.", "structures": "The lowest few forms of each molecule and the lowest path's saddles were relaxed in ωB97X-D3(BJ), in def2-TZVP with def2-SVP on C and H. So were that path's intermediates, and the reactants' complex and the deepest one where the potential binds them by over 34 kJ/mol, in one whole spin. That functional also gave the harmonic vibrations (by finite differences), the dipoles, the Mayer bond orders and the Hirshfeld charges, whose free atoms are spherical, spin-restricted Hartree–Fock ones.", "energies": "Single points on those structures in def2-TZVPD, with no counterpoise correction. ωB97M-V is the main method, and each molecule has the spin that is lowest in it. Open shells are unrestricted, and so is a singlet saddle, pair's complex or molecule with a partly filled d shell, where ωB97X-D3(BJ) finds that lower. Those states were tested for stability only in that functional, from which the others start. The d⁰ molecules of Cr, Ru and Os were tested too, unless a doubt says otherwise, but are taken as open shells only where all four functionals prefer that by 8 kJ/mol or more, since exact exchange favours it. Other singlet molecules are restricted and untested. r²SCAN has no exact exchange, and usually puts barriers too low. Spin–orbit coupling is left out, but for the levels of free O, OH and halogen atoms, which are from separate first-order PBE0 runs in our DFT code.", "thermal_terms": "Ideal gases at 1 bar, of rigid rotors with unscaled harmonic vibrations, each in one conformer. The entropy of modes under about 100 cm⁻¹ is damped by Grimme's formula. All the methods share these terms.", "rates": "Transition-state theory from the free reactants over each saddle, with Eckart's tunnelling. That is in series with their meeting, as hard spheres 5 Å across, and with the products' parting, by detailed balance with such a meeting (or for a single product, with its falling apart at kT/h). They're forward rates, in the limit of high pressure, with any complex in a steady state. An error of 10 kJ/mol changes one eightfold at 300 °C. The shared entropies' error can be tenfold too, and isn't in the spread."}, "known_errors": ["Against measurements on small molecules, ωB97M-V missed three of our five marks. Its reaction enthalpies are off by 7 kJ/mol on average (8%) in 27 cases with no transition metal, which passed, and by 20 (24%) in 14 with one, which missed. Its 16 rates of abstraction are off threefold on average, which passed. Its 12 other rates are off twentyfold, and their changes between like cases by 106%, which missed. The worst are its only two of transition metals: Ti(NMe2)4 with NH3 is ten million times too slow, for no known reason, and Fe(CO)4 with H2, which changes spin, 20,000 times too fast. Its 20 activation energies are off by 7 kJ/mol (42%), which missed. In that order CCSD(T), which lacks that Ti case, is off by 6%, 16%, elevenfold, eightfold and 21%. Four more cases have no calculated rate. Nearly all the rates are of silanes and germanes, and none is of Mo, W, Ru, Rh or Ir, nor of an exchange between centres, a silylation, an addition to an oxo or a transfer of O.", "In 47 random cases with a rate, most of them small, a separate search from other random starts gave one over ten times higher in 1 (2%), by 300,000 times, and over ten times lower in 2.", "DFT refines only the potential's lowest saddle for a stage, unless that fails. "], "molecules": {"WOCl4": {"spin": "singlet", "reacting_bonds": ["W–Cl 2.28 Å, order 1.10"], "charges_e": ["W +0.69"], "dipole_D": 0.46, "symmetry_number": 4}, "(CH3)3CNH2": {"spin": "singlet", "reacting_bonds": ["H–N 1.02 Å, order 0.99"], "dipole_D": 1.29, "symmetry_number": 1}, "WO((CH3)3CNH)Cl3": {"spin": "singlet", "reacting_bonds": ["W–N 1.89 Å, order 1.36"], "charges_e": ["W +0.68"], "dipole_D": 6.15, "symmetry_number": 1}, "HCl": {"spin": "singlet", "reacting_bonds": ["H–Cl 1.28 Å, order 0.99"], "dipole_D": 1.26, "symmetry_number": 1}}, "reaction_enthalpy_at_298_K_kJ_mol": {"ωB97M-V": -22.0, "PW6B95-D3(BJ)": -18.0, "PBE0-D3(BJ)": -17.3, "r²SCAN-D4": -10.1, "range": "11.9 kJ/mol, 71% of their mean size", "signs": "agree"}, "of_which_zero_point_kJ_mol": -11.4, "reaction_entropy_at_298_K_J_mol_K": -29.2, "ωB97M-V_reaction_free_energy_at_1_bar_kJ_mol": {"100 °C": -10.6, "200 °C": -7.1, "300 °C": -3.7, "400 °C": -0.3}, "paths": [{"whole_spin": "singlet", "tries": 176, "path": "The lowest found. A lower one may exist.", "stages": [{"saddle_between": "the reactants' complex and the products' complex, by descents on the potential, whose saddle is like this one", "imaginary_mode_cm-1": "440i", "enthalpy_over_the_free_reactants_at_298_K_kJ_mol": {"ωB97M-V": 22.4, "PW6B95-D3(BJ)": 24.3, "PBE0-D3(BJ)": 17.7, "r²SCAN-D4": 18.9, "range": "6.6 kJ/mol, 32% of their mean size", "signs": "agree"}, "of_which_zero_point_kJ_mol": -8.7, "entropy_at_298_K_J_mol_K": -179.3, "parting": ["W–Cl 2.97 Å, order 0.33", "H–N 1.55 Å, order 0.20"], "forming": ["W–N 2.04 Å, order 0.88", "H–Cl 1.40 Å, order 0.72"], "charge_on_the_first_reactants_atoms_e": -0.09, "structure_Å": "W 0.00 0.00 0.00; Cl 1.61 -0.54 -1.52; Cl -1.78 0.12 -2.37; Cl 0.38 2.22 -0.55; Cl -0.87 -2.10 -0.01; O 0.79 -0.08 1.46; C -2.14 -0.24 2.72; H -1.39 0.46 3.11; H -1.64 -1.20 2.49; H -2.88 -0.44 3.51; C -2.84 0.35 1.49; C -3.56 1.64 1.89; H -4.05 2.10 1.02; H -4.33 1.44 2.65; H -2.84 2.37 2.32; C -3.86 -0.64 0.91; H -4.39 -0.19 0.05; H -4.61 -0.90 1.67; H -3.39 -1.57 0.57; N -1.86 0.73 0.42; H -1.88 1.73 0.29; H -2.18 0.40 -1.06"}], "lowest_complexes_found": [{"what": "the reactants' complex", "enthalpy_over_the_free_reactants_at_298_K_kJ_mol": {"ωB97M-V": -102.6, "PW6B95-D3(BJ)": -99.3, "PBE0-D3(BJ)": -98.3, "r²SCAN-D4": -92.9, "range": "9.7 kJ/mol, 10% of their mean size", "signs": "agree"}, "entropy_at_298_K_J_mol_K": -179.5, "parting": ["W–Cl 2.32 Å, order 1.03", "H–N 1.02 Å, order 0.96"], "forming": ["W–N 2.44 Å, order 0.30", "H–Cl 2.78 Å, order 0.00"], "charge_on_the_first_reactants_atoms_e": -0.16}]}], "rates": {"°C": [100, 200, 300, 400], "log10_rate_constant_cm3_per_molecule_and_s": {"ωB97M-V": [-19.0, -18.2, -17.7, -17.3], "PW6B95-D3(BJ)": [-19.2, -18.4, -17.9, -17.4], "PBE0-D3(BJ)": [-18.3, -17.7, -17.3, -16.9], "r²SCAN-D4": [-18.5, -17.8, -17.4, -17.0], "range": [0.9, 0.7, 0.6, 0.5]}, "ωB97M-V_log10_chance_per_collision": [-9.4, -8.7, -8.2, -7.9], "ωB97M-V_limited_at_300_°C_by": "a saddle", "ωB97M-V_tunnelling_factor_at_the_highest_saddle": [1.1, 1.1, 1.1, 1.0]}, "run_times": ["search over shapes, conformers and spins, with the learned potential OrbMol-v2, 4 runs (2 to 20 atoms): 10 to 102 s each on 4 vCPUs (AMD EPYC).", "ωB97X-D3(BJ) relaxations and vibrations, and single points in four functionals, in PySCF (6 atoms): 356 s on 8 vCPUs (AMD EPYC).", "ωB97X-D3(BJ) relaxations and vibrations, and single points in four functionals, in PySCF, 2 runs (2 to 16 atoms): 8 to 340 s each on 4 vCPUs (AMD EPYC).", "ωB97X-D3(BJ) relaxations and vibrations, and single points in four functionals, in PySCF (20 atoms): 1,738 s on 16 vCPUs (AMD EPYC).", "search for a reaction's path, with the learned potential OrbMol-v2, 2 runs (22 atoms): 421 to 696 s each on 16 vCPUs (AMD EPYC, Intel Xeon).", "ωB97X-D3(BJ) saddle search and vibrations, and single points in four functionals, in PySCF (22 atoms): 2,016 s on 16 vCPUs (AMD EPYC).", "ωB97X-D3(BJ) relaxation of a complex, its vibrations, and single points in four functionals, in PySCF (22 atoms): 2,778 s on 16 vCPUs (Intel Xeon)."]}